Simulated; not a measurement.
{"material": "P6₃/mmc Cr₂AlC(0001) on Pnma SrIn₂O₄(001)", "family": "metals on semiconductors and insulators", "design": {"substrate": "SrIn2O4", "film": "Cr2AlC", "fit": 1}, "method": "One abrupt interface between two stoichiometric slabs in vacuum, at 0 K, with the film strained to the substrate. Indices are on the axes of each space group's standard setting. Each crystal was relaxed beforehand in r²SCAN+rVV10 in VASP. The learned potential PET-MAD ranked its faces and endings, and with D3 chose the arrangement, and but for magnetic metals and some other magnets set the film's thinning and inner displacements and each slab's far face, which DFT holds as they are. r²SCAN+rVV10 in our DFT code (PAW, 480 eV, dipole correction) relaxed up to 6 Å on each side of the interface, and the same atoms of each slab alone, for up to three pairs of endings. The values are those of the pair with the highest work of separation less the cost of its two cuts, which is the potential's less what the bare slabs gain in DFT. Band edges are those of the unstrained bulk crystals in HSE06, plus any spin–orbit shift from r²SCAN in VASP, lined up by the atoms' potentials in each slab's middle, and followed to the interface along any field there.", "check_against_measurements": {"summary": "The barriers were compared with published measurements on 249 pairs, whatever face was measured and with a pair's two barriers related by its measured gap, and were 0.45 eV off for electrons and 0.53 for holes (root mean square), with the largest misses on wide gaps. Their differences between two substrates under one metal beat predicting none, though for electrons only narrowly without the gaps of over 5 eV, but those between two metals on one substrate didn't: they were 0.44 eV off against 0.38, though 70% of those measured at 0.2 eV or more had the right sign. The works were compared with those of 62 pairs, mostly from liquid drops on ceramics or glass and then raised by 28% (the median by which the solid metals' calculated surface energies exceed their liquids' measured surface tensions), and were 0.76 J/m² too high on average, most of all on nitrides, SiC and diamond, and their differences were worse than predicting none (1.04 against 0.54 J/m²). The dipole is unchecked. Where two metals' barriers were calculated to differ by 0.65 eV or more, the measured difference was typically a third of that, so a ranking of metals is the calculation's, and may not hold in real contacts. The 25 electron barriers that were calculated at 0.6 eV or less, with 1.5 eV or more for holes, were 0.5 eV too low on average. About a fifth of the library was added after this comparison: most of its magnets, ordered alloys and semimetals, every crystal of over 24 atoms, and those with Pr, Nd or a noble gas. Eleven electron barriers with those metals, seven of them Cr's, were then 0.77 eV off, or 0.43 without Cr on BN, which was 2.2 eV too low. Three more were stopped unfinished.", "properties": {"electron barrier": {"bar": "missed, with an error in a change of substrate of 0.63 eV, against a bar of 0.40 and 1.31 for predicting no change", "least_change_taken_as_resolved": "0.65 eV"}, "hole barrier": {"bar": "missed, with an error in a change of substrate of 0.80 eV, against a bar of 0.40 and 1.71 for predicting no change", "least_change_taken_as_resolved": "0.8 eV"}}, "failed": {"a barrier's change between two metals on one substrate": "an error of 0.44 eV, against a bar of 0.40 and 0.38 for predicting no change", "work of separation": "an error in a change of 1.04 J/m², against a bar of 0.45 and 0.54 for predicting no change"}}, "known_limit": "Against measurements of liquid metals on crystals with a gap, this method's works of separation did worse than predicting no change. They are those of ideal, clean faces, and can be many times the measured ones, above all on diamond, SiC and nitrides.", "warnings": ["Cr₂AlC is taken to have no magnetic order, and so has no spin here, whether or not r²SCAN would give it a moment.", "Only those faces of SrIn₂O₄ that have small cells were tried, so it may have one of lower energy.", "Nothing tests how far the two crystals would react in time, or whether this interface could be grown. Other faces, endings or oxygen contents can give very different values."], "caution": "Some of these results are doubtful; see the notes after them.", "substrate": {"formula": "SrIn2O4", "space_group": "Pnma", "lattice_lengths_A": [9.829, 3.275, 11.516], "face": "(001)", "cells_in_the_ending": 1, "outer_planes_before_relaxing": "O, SrO at 0.7 Å, In₂ at 1.3 Å, O at 1.6 Å", "on_the_relaxed_bare_face": "each element's outermost atom lies at a depth of 0.0 Å for O, 0.7 Å for Sr and 1.0 Å for In", "hse06_gap_eV": 3.49, "r2scan_rvv10_gap_without_spin_orbit_coupling_eV": 2.58, "spin_orbit_coupling_included": true, "bare_ionisation_energy_eV": 6.8, "bare_electron_affinity_eV": 3.31}, "film": {"formula": "Cr2AlC", "space_group": "P6_3/mmc", "lattice_lengths_A": [2.824, 2.824, 12.603], "face": "(0001)", "cells_in_the_ending": 1, "outer_planes_before_relaxing": "Cr, C at 1.1 Å, Cr at 2.1 Å", "on_the_relaxed_bare_face": "each element's outermost atom lies at a depth of 0.0 Å for Cr, 1.0 Å for C and 4.2 Å for Al", "note": "The lattice lengths are the unstrained crystal's, and the bare levels the strained film's.", "bare_work_function_eV": 4.72}, "fit": "14 cells of Cr₂AlC(0001) on 3 of SrIn₂O₄(001), with [10-10] along [010], in 96.6 Å² and 280 atoms; the film is strained by +4.2% and −4.2% in the plane and −0.1% along its normal", "values": {"electron_barrier_eV": -0.03, "hole_barrier_eV": 3.52, "work_of_separation_J_per_m2": 2.22, "shortest_distance_across_A": 1.92, "interface_dipole_eV": 1.44}, "standard_errors": {"electron_barrier_eV": 0.2, "hole_barrier_eV": 0.2, "interface_dipole_eV": 0.2}, "definitions": {"electron_barrier_eV": "The substrate's conduction edge less the Fermi level.", "hole_barrier_eV": "The Fermi level less the substrate's valence edge.", "work_of_separation_J_per_m2": "The energy to part the interface into two relaxed slabs, with the film still strained.", "shortest_distance_across_A": "The shortest distance between an atom of the substrate and one of the film.", "interface_dipole_eV": "How far joining raises the film's levels against the substrate's, from where a common vacuum level puts them.", "standard_errors": "Rough allowances for tied endings, a field in a slab, charge in r²SCAN's bands or a semimetal's gap on the k-mesh. They aren't statistical, and leave out the method's own error."}, "search": ["the learned potential PET-MAD, with D3's dispersion, relaxed 32 placings of 2 pairs of endings, and has a work of separation of 2.22 J/m² for this one", "SrIn₂O₄ ends, before relaxing and in one cell of its face, in O, SrO at 0.7 Å, In₂ at 1.3 Å, O at 1.6 Å", "Cr₂AlC ends, before relaxing and in one cell of its face, in Cr, C at 1.1 Å, Cr at 2.1 Å"], "other_endings": ["in the same DFT with Cr₂AlC ending in Al, Cr at 2.1 Å, which ranks 0.28 J/m² behind: electron barrier −0.27 eV, hole barrier 3.76 eV, dipole +1.53 eV and work of separation 1.90 J/m², with a bare work function of 4.57 eV for Cr₂AlC and Al–O nearest across (its joined cell's furthest atom, of O, moved 0.91 Å; less sure, for charge in r²SCAN's own bands and a negative barrier)"], "bonding": "shortest distance across 1.92 Å (Cr–O, the film's atom first); contacts within 1.17 times their covalent radii and 0.7 Å of both atoms' shortest: Cr–O 13.5 per nm² at 1.92–2.13 Å, Cr–In 3.1 per nm² at 2.76–3.12 Å, Cr–Sr 3.1 per nm² at 2.95–3.80 Å", "structure": {"cell_A": [[-9.824, 0.0, 0.0], [-3.275, -9.829, 0.0], [0.0, 0.0, 48.0]], "symbols": "O O Sr In In O O O O In In Sr O O O O Sr In In O O O O In In Sr O O O O Sr In In O O O O In In Sr O O O O Sr In In O O O O In In Sr O O O O Sr In In O O O O In In Sr O O O O Sr In In O O O O In In Sr O O O O Sr In In O O O O In In Sr O O O O Sr In In O O O O In In Sr O O O O Sr In In O O O O In In Sr O O O O Sr In In O O O O In In Sr O O O O Sr In In O O O O In In Sr O O O O Sr In In O O O O In In Sr O O Al Cr C Cr Al Cr C Cr Al Cr C Cr Al Cr C Cr Al Cr C Cr Al Cr C Cr Al Cr C Cr Al Cr C Cr Al Cr C Cr Al Cr C Cr Al Cr C Cr Al Cr C Cr Al Cr C Cr Al Cr C Cr Al Cr C Cr Al Cr C Cr Al Cr C Cr Al Cr C Cr Al Cr C Cr Al Cr C Cr Al Cr C Cr Al Cr C Cr Al Cr C Cr Al Cr C Cr Al Cr C Cr Al Cr C Cr Al Cr C Cr Al Cr C Cr", "substrate_atoms": 168, "positions_from_the_learned_potential_A": [[-5.73, -0.12, 6.84], [-7.37, -7.0, 7.45], [-9.01, -2.35, 7.58], [-9.01, -5.83, 7.95], [-7.37, -9.11, 7.82], [-7.37, -4.24, 8.04], [-7.37, -1.35, 9.05], [-9.01, -8.67, 9.43], [-9.01, -5.65, 10.05], [-9.01, -0.78, 10.42], [-7.37, -4.21, 10.42], [-7.37, -7.46, 10.89], [-9.01, -2.91, 11.07], [-7.37, -0.24, 11.71], [-7.37, -5.13, 12.42], [-9.01, -7.8, 12.99], [-7.37, -2.51, 13.16], [-7.37, -9.14, 13.64], [-9.01, -5.71, 13.69], [-9.01, -0.79, 14.06], [-9.01, -3.72, 14.68], [-7.37, -6.11, 15.16], [-7.37, -9.04, 15.78], [-7.37, -4.12, 16.14], [-9.01, -0.69, 16.2], [-9.01, -7.31, 16.68], [-7.37, -2.03, 16.84], [-9.01, -4.69, 17.42], [-9.01, -9.61, 18.17], [-7.37, -6.95, 18.75], [-9.01, -2.4, 18.92], [-9.01, -5.6, 19.4], [-7.37, -9.03, 19.45], [-7.37, -4.12, 19.82], [-7.37, -1.19, 20.44], [-9.01, -8.64, 20.92], [-9.01, -5.71, 21.54], [-9.01, -0.8, 21.9], [-7.37, -4.23, 21.96], [-7.37, -7.43, 22.43], [-9.01, -2.88, 22.6], [-7.37, -0.22, 23.18], [-7.38, -5.05, 23.95], [-9.02, -7.8, 24.57], [-7.37, -2.54, 24.76], [-7.36, -9.2, 25.13], [-9.01, -5.68, 25.15], [-8.99, -0.85, 25.64], [-9.06, -3.76, 26.41], [-7.38, -6.05, 26.58], [-7.37, -9.01, 27.21], [-7.35, -4.23, 27.87], [-8.99, -0.76, 27.85], [-9.02, -7.37, 27.81], [-7.3, -2.16, 28.42], [-9.53, -5.46, 29.26], [-2.45, -0.12, 6.84], [-4.09, -7.0, 7.45], [-5.73, -2.35, 7.58], [-5.73, -5.83, 7.95], [-4.09, -9.11, 7.82], [-4.1, -4.24, 8.04], [-4.09, -1.35, 9.05], [-5.73, -8.67, 9.43], [-5.73, -5.65, 10.05], [-5.73, -0.78, 10.42], [-4.09, -4.21, 10.42], [-4.09, -7.46, 10.89], [-5.73, -2.91, 11.07], [-4.09, -0.24, 11.71], [-4.09, -5.13, 12.42], [-5.73, -7.8, 12.99], [-4.09, -2.51, 13.16], [-4.09, -9.14, 13.64], [-5.73, -5.71, 13.69], [-5.73, -0.79, 14.06], [-5.73, -3.72, 14.68], [-4.09, -6.11, 15.16], [-4.09, -9.04, 15.78], [-4.09, -4.12, 16.14], [-5.73, -0.69, 16.2], [-5.73, -7.31, 16.68], [-4.09, -2.03, 16.84], [-5.73, -4.69, 17.42], [-5.73, -9.61, 18.17], [-4.09, -6.95, 18.75], [-5.73, -2.4, 18.92], [-5.73, -5.6, 19.4], [-4.09, -9.03, 19.45], [-4.09, -4.12, 19.82], [-4.09, -1.19, 20.44], [-5.73, -8.64, 20.92], [-5.73, -5.71, 21.54], [-5.73, -0.8, 21.9], [-4.09, -4.23, 21.96], [-4.09, -7.43, 22.43], [-5.73, -2.88, 22.6], [-4.09, -0.22, 23.18], [-4.1, -5.07, 23.93], [-5.74, -7.79, 24.52], [-4.09, -2.51, 24.69], [-4.09, -9.19, 25.12], [-5.74, -5.69, 25.14], [-5.73, -0.85, 25.67], [-5.72, -3.77, 26.37], [-4.09, -6.12, 26.51], [-4.08, -8.99, 27.17], [-4.08, -4.27, 27.64], [-5.7, -0.71, 27.89], [-5.74, -7.35, 27.82], [-4.09, -2.82, 29.25], [-5.42, -5.34, 29.15], [-9.0, -0.12, 6.84], [-10.64, -7.0, 7.45], [-2.46, -2.35, 7.58], [-2.46, -5.83, 7.95], [-10.64, -9.11, 7.82], [-10.64, -4.24, 8.04], [-0.82, -1.35, 9.05], [-12.28, -8.67, 9.43], [-2.46, -5.65, 10.05], [-2.46, -0.78, 10.42], [-10.64, -4.21, 10.42], [-10.64, -7.46, 10.89], [-2.46, -2.91, 11.07], [-0.82, -0.24, 11.71], [-10.64, -5.13, 12.42], [-12.28, -7.8, 12.99], [-10.64, -2.51, 13.16], [-10.64, -9.14, 13.64], [-2.46, -5.71, 13.69], [-2.46, -0.79, 14.06], [-2.46, -3.72, 14.68], [-10.64, -6.11, 15.16], [-10.64, -9.04, 15.78], [-10.64, -4.12, 16.14], [-2.46, -0.69, 16.2], [-2.46, -7.31, 16.68], [-0.82, -2.03, 16.84], [-2.46, -4.69, 17.42], [-12.28, -9.61, 18.17], [-10.64, -6.95, 18.75], [-2.46, -2.4, 18.92], [-2.46, -5.6, 19.4], [-10.64, -9.03, 19.45], [-10.64, -4.12, 19.82], [-0.82, -1.19, 20.44], [-12.28, -8.64, 20.92], [-2.46, -5.71, 21.54], [-2.46, -0.8, 21.9], [-10.64, -4.23, 21.96], [-10.64, -7.43, 22.43], [-2.46, -2.88, 22.6], [-0.82, -0.22, 23.18], [-10.64, -5.07, 23.94], [-12.26, -7.82, 24.52], [-10.64, -2.51, 24.7], [-10.64, -9.22, 25.16], [-2.46, -5.71, 25.11], [-2.45, -0.85, 25.69], [-2.47, -3.73, 26.27], [-10.66, -6.12, 26.54], [-10.64, -9.14, 27.34], [-10.71, -4.25, 27.66], [-2.41, -0.56, 27.91], [-12.27, -7.37, 27.86], [-10.76, -2.84, 29.31], [-2.51, -5.15, 28.78], [-8.36, -4.01, 41.16], [-9.98, -4.02, 38.99], [-9.28, -5.44, 37.93], [-8.35, -4.06, 36.85], [-9.96, -4.06, 34.75], [-8.31, -4.01, 32.65], [-9.24, -5.44, 31.81], [-10.0, -4.07, 30.62], [-5.79, -2.61, 41.16], [-7.41, -2.62, 38.99], [-6.71, -4.04, 37.93], [-5.77, -2.66, 36.85], [-7.4, -2.67, 34.74], [-5.83, -2.65, 32.61], [-6.72, -4.04, 31.46], [-7.4, -2.58, 30.39], [-3.22, -1.21, 41.16], [-4.84, -1.21, 38.99], [-4.14, -2.64, 37.93], [-3.2, -1.25, 36.85], [-4.83, -1.29, 34.74], [-3.19, -1.23, 32.66], [-4.15, -2.59, 31.74], [-4.75, -1.29, 30.43], [-3.45, -4.01, 41.16], [-5.07, -4.02, 38.99], [-4.37, -5.44, 37.93], [-3.43, -4.06, 36.85], [-5.08, -4.08, 34.74], [-3.41, -4.02, 32.73], [-4.32, -5.39, 31.72], [-4.96, -3.99, 30.58], [-0.88, -2.61, 41.16], [-2.5, -2.62, 38.99], [-1.8, -4.04, 37.93], [-10.68, -2.66, 36.85], [-2.47, -2.66, 34.76], [-10.66, -2.61, 32.68], [-1.78, -4.01, 31.68], [-2.56, -2.63, 30.54], [-8.13, -1.21, 41.16], [-9.75, -1.21, 38.99], [-9.05, -2.64, 37.93], [-8.11, -1.25, 36.85], [-9.73, -1.28, 34.74], [-8.11, -1.26, 32.56], [-9.04, -2.62, 31.52], [-9.85, -1.31, 30.39], [-8.83, -9.63, 41.16], [-10.45, -9.64, 38.99], [-6.47, -1.23, 37.93], [-8.81, -9.68, 36.85], [-10.45, -9.73, 34.75], [-8.83, -9.71, 32.63], [-6.44, -1.21, 31.44], [-10.46, -9.57, 30.5], [-6.26, -8.23, 41.16], [-7.88, -8.23, 38.99], [-7.18, -9.66, 37.93], [-6.24, -8.27, 36.85], [-7.88, -8.32, 34.77], [-6.25, -8.26, 32.66], [-7.19, -9.67, 31.55], [-7.88, -8.2, 30.62], [-3.92, -9.63, 41.16], [-5.54, -9.64, 38.99], [-1.56, -1.23, 37.93], [-3.9, -9.68, 36.85], [-5.53, -9.7, 34.75], [-3.9, -9.7, 32.63], [-1.57, -1.22, 31.56], [-5.58, -9.63, 30.52], [-11.17, -8.23, 41.16], [-2.97, -8.23, 38.99], [-12.09, -9.66, 37.93], [-11.15, -8.27, 36.85], [-2.97, -8.31, 34.76], [-11.16, -8.32, 32.67], [-12.11, -9.68, 31.51], [-3.01, -8.22, 30.65], [-8.6, -6.82, 41.16], [-10.22, -6.83, 38.99], [-9.52, -8.25, 37.93], [-8.58, -6.87, 36.85], [-10.22, -6.91, 34.77], [-8.56, -6.9, 32.74], [-9.53, -8.25, 31.6], [-10.16, -6.7, 30.67], [-6.02, -5.42, 41.16], [-7.64, -5.43, 38.99], [-6.94, -6.85, 37.93], [-6.01, -5.46, 36.85], [-7.63, -5.48, 34.76], [-6.05, -5.42, 32.66], [-6.96, -6.81, 31.57], [-7.85, -5.45, 30.47], [-3.68, -6.82, 41.16], [-5.31, -6.83, 38.99], [-4.6, -8.25, 37.93], [-3.67, -6.87, 36.85], [-5.32, -6.89, 34.76], [-3.68, -6.88, 32.73], [-4.65, -8.25, 31.58], [-5.26, -6.65, 30.63], [-10.94, -5.42, 41.16], [-2.73, -5.43, 38.99], [-11.85, -6.85, 37.93], [-10.92, -5.46, 36.85], [-2.73, -5.49, 34.78], [-10.93, -5.45, 32.75], [-11.86, -6.87, 31.66], [-2.68, -5.42, 30.62]], "relaxed_positions_A": [[-5.73, -0.12, 6.84], [-7.37, -7.0, 7.45], [-9.01, -2.35, 7.58], [-9.01, -5.83, 7.95], [-7.37, -9.11, 7.82], [-7.37, -4.24, 8.04], [-7.37, -1.35, 9.05], [-9.01, -8.67, 9.43], [-9.01, -5.65, 10.05], [-9.01, -0.78, 10.42], [-7.37, -4.21, 10.42], [-7.37, -7.46, 10.89], [-9.01, -2.91, 11.07], [-7.37, -0.24, 11.71], [-7.37, -5.13, 12.42], [-9.01, -7.8, 12.99], [-7.37, -2.51, 13.16], [-7.37, -9.14, 13.64], [-9.01, -5.71, 13.69], [-9.01, -0.79, 14.06], [-9.01, -3.72, 14.68], [-7.37, -6.11, 15.16], [-7.37, -9.04, 15.78], [-7.37, -4.12, 16.14], [-9.01, -0.69, 16.2], [-9.01, -7.31, 16.68], [-7.37, -2.03, 16.84], [-9.01, -4.69, 17.42], [-9.01, -9.61, 18.17], [-7.37, -6.95, 18.75], [-9.01, -2.4, 18.92], [-9.01, -5.6, 19.4], [-7.37, -9.03, 19.45], [-7.37, -4.12, 19.82], [-7.37, -1.19, 20.44], [-9.01, -8.64, 20.92], [-9.01, -5.71, 21.54], [-9.01, -0.8, 21.9], [-7.37, -4.23, 21.96], [-7.37, -7.43, 22.43], [-9.01, -2.88, 22.6], [-7.37, -0.22, 23.18], [-7.37, -5.07, 23.92], [-9.01, -7.8, 24.53], [-7.37, -2.55, 24.84], [-7.38, -9.2, 25.14], [-9.0, -5.68, 25.14], [-9.01, -0.84, 25.67], [-9.05, -3.78, 26.36], [-7.38, -6.05, 26.56], [-7.38, -9.0, 27.23], [-7.33, -4.25, 27.92], [-8.99, -0.69, 27.93], [-9.02, -7.36, 27.81], [-7.37, -2.16, 28.35], [-9.55, -5.46, 29.27], [-2.45, -0.12, 6.84], [-4.09, -7.0, 7.45], [-5.73, -2.35, 7.58], [-5.73, -5.83, 7.95], [-4.09, -9.11, 7.82], [-4.1, -4.24, 8.04], [-4.09, -1.35, 9.05], [-5.73, -8.67, 9.43], [-5.73, -5.65, 10.05], [-5.73, -0.78, 10.42], [-4.09, -4.21, 10.42], [-4.09, -7.46, 10.89], [-5.73, -2.91, 11.07], [-4.09, -0.24, 11.71], [-4.09, -5.13, 12.42], [-5.73, -7.8, 12.99], [-4.09, -2.51, 13.16], [-4.09, -9.14, 13.64], [-5.73, -5.71, 13.69], [-5.73, -0.79, 14.06], [-5.73, -3.72, 14.68], [-4.09, -6.11, 15.16], [-4.09, -9.04, 15.78], [-4.09, -4.12, 16.14], [-5.73, -0.69, 16.2], [-5.73, -7.31, 16.68], [-4.09, -2.03, 16.84], [-5.73, -4.69, 17.42], [-5.73, -9.61, 18.17], [-4.09, -6.95, 18.75], [-5.73, -2.4, 18.92], [-5.73, -5.6, 19.4], [-4.09, -9.03, 19.45], [-4.09, -4.12, 19.82], [-4.09, -1.19, 20.44], [-5.73, -8.64, 20.92], [-5.73, -5.71, 21.54], [-5.73, -0.8, 21.9], [-4.09, -4.23, 21.96], [-4.09, -7.43, 22.43], [-5.73, -2.88, 22.6], [-4.09, -0.22, 23.18], [-4.1, -5.08, 23.9], [-5.74, -7.8, 24.5], [-4.1, -2.51, 24.69], [-4.09, -9.19, 25.14], [-5.74, -5.68, 25.13], [-5.73, -0.84, 25.67], [-5.71, -3.77, 26.34], [-4.07, -6.12, 26.47], [-4.08, -9.0, 27.22], [-4.05, -4.24, 27.62], [-5.75, -0.7, 27.94], [-5.73, -7.33, 27.79], [-4.05, -2.77, 29.23], [-5.33, -5.28, 29.05], [-9.0, -0.12, 6.84], [-10.64, -7.0, 7.45], [-2.46, -2.35, 7.58], [-2.46, -5.83, 7.95], [-10.64, -9.11, 7.82], [-10.64, -4.24, 8.04], [-0.82, -1.35, 9.05], [-12.28, -8.67, 9.43], [-2.46, -5.65, 10.05], [-2.46, -0.78, 10.42], [-10.64, -4.21, 10.42], [-10.64, -7.46, 10.89], [-2.46, -2.91, 11.07], [-0.82, -0.24, 11.71], [-10.64, -5.13, 12.42], [-12.28, -7.8, 12.99], [-10.64, -2.51, 13.16], [-10.64, -9.14, 13.64], [-2.46, -5.71, 13.69], [-2.46, -0.79, 14.06], [-2.46, -3.72, 14.68], [-10.64, -6.11, 15.16], [-10.64, -9.04, 15.78], [-10.64, -4.12, 16.14], [-2.46, -0.69, 16.2], [-2.46, -7.31, 16.68], [-0.82, -2.03, 16.84], [-2.46, -4.69, 17.42], [-12.28, -9.61, 18.17], [-10.64, -6.95, 18.75], [-2.46, -2.4, 18.92], [-2.46, -5.6, 19.4], [-10.64, -9.03, 19.45], [-10.64, -4.12, 19.82], [-0.82, -1.19, 20.44], [-12.28, -8.64, 20.92], [-2.46, -5.71, 21.54], [-2.46, -0.8, 21.9], [-10.64, -4.23, 21.96], [-10.64, -7.43, 22.43], [-2.46, -2.88, 22.6], [-0.82, -0.22, 23.18], [-10.63, -5.09, 23.9], [-12.27, -7.82, 24.48], [-10.64, -2.5, 24.7], [-10.65, -9.22, 25.16], [-2.46, -5.71, 25.09], [-2.46, -0.83, 25.66], [-2.45, -3.72, 26.21], [-10.66, -6.13, 26.51], [-10.65, -9.09, 27.31], [-10.69, -4.26, 27.64], [-2.45, -0.58, 27.89], [-12.28, -7.34, 27.87], [-10.71, -2.82, 29.25], [-2.48, -5.12, 28.76], [-8.36, -4.0, 41.15], [-9.98, -4.0, 38.98], [-9.28, -5.43, 37.92], [-8.34, -4.04, 36.84], [-9.94, -4.08, 34.78], [-8.28, -3.99, 32.65], [-9.26, -5.42, 31.8], [-10.01, -4.01, 30.62], [-5.79, -2.59, 41.15], [-7.41, -2.6, 38.98], [-6.71, -4.02, 37.92], [-5.77, -2.64, 36.84], [-7.39, -2.68, 34.76], [-5.81, -2.64, 32.59], [-6.72, -4.04, 31.44], [-7.41, -2.6, 30.43], [-3.21, -1.19, 41.15], [-4.84, -1.2, 38.98], [-4.13, -2.62, 37.92], [-3.2, -1.23, 36.84], [-4.83, -1.31, 34.76], [-3.18, -1.22, 32.69], [-4.12, -2.6, 31.7], [-4.76, -1.26, 30.48], [-3.45, -4.0, 41.15], [-5.07, -4.0, 38.98], [-4.37, -5.43, 37.92], [-3.43, -4.04, 36.84], [-5.08, -4.09, 34.76], [-3.41, -4.0, 32.74], [-4.31, -5.39, 31.68], [-4.96, -4.0, 30.56], [-0.88, -2.59, 41.15], [-2.5, -2.6, 38.98], [-1.79, -4.02, 37.92], [-10.68, -2.64, 36.84], [-2.47, -2.68, 34.79], [-10.66, -2.6, 32.74], [-1.79, -4.0, 31.69], [-2.46, -2.62, 30.53], [-8.13, -1.19, 41.15], [-9.75, -1.2, 38.98], [-9.05, -2.62, 37.92], [-8.11, -1.23, 36.84], [-9.71, -1.26, 34.75], [-8.09, -1.24, 32.59], [-9.02, -2.62, 31.57], [-9.85, -1.35, 30.48], [-8.83, -9.61, 41.15], [-10.45, -9.62, 38.98], [-6.47, -1.22, 37.92], [-8.81, -9.66, 36.84], [-10.44, -9.73, 34.75], [-8.82, -9.69, 32.66], [-6.45, -1.22, 31.47], [-10.44, -9.57, 30.55], [-6.26, -8.21, 41.15], [-7.88, -8.22, 38.98], [-7.17, -9.64, 37.92], [-6.24, -8.25, 36.84], [-7.85, -8.34, 34.77], [-6.23, -8.22, 32.64], [-7.18, -9.67, 31.58], [-7.91, -8.23, 30.62], [-3.92, -9.61, 41.15], [-5.54, -9.62, 38.98], [-1.56, -1.22, 37.92], [-3.9, -9.66, 36.84], [-5.51, -9.7, 34.76], [-3.92, -9.66, 32.63], [-1.57, -1.22, 31.61], [-5.58, -9.65, 30.55], [-11.17, -8.21, 41.15], [-2.96, -8.22, 38.98], [-12.09, -9.64, 37.92], [-11.15, -8.25, 36.84], [-2.97, -8.32, 34.76], [-11.15, -8.28, 32.7], [-12.1, -9.69, 31.54], [-2.95, -8.22, 30.64], [-8.59, -6.81, 41.15], [-10.22, -6.81, 38.98], [-9.51, -8.24, 37.92], [-8.58, -6.85, 36.84], [-10.2, -6.92, 34.78], [-8.54, -6.86, 32.75], [-9.52, -8.24, 31.64], [-10.16, -6.71, 30.69], [-6.02, -5.4, 41.15], [-7.64, -5.41, 38.98], [-6.94, -6.83, 37.92], [-6.0, -5.45, 36.84], [-7.62, -5.48, 34.78], [-6.04, -5.4, 32.65], [-6.95, -6.81, 31.55], [-7.88, -5.48, 30.5], [-3.68, -6.81, 41.15], [-5.3, -6.81, 38.98], [-4.6, -8.24, 37.92], [-3.66, -6.85, 36.84], [-5.31, -6.9, 34.76], [-3.69, -6.86, 32.7], [-4.64, -8.23, 31.51], [-5.28, -6.65, 30.61], [-10.93, -5.4, 41.15], [-2.73, -5.41, 38.98], [-11.85, -6.83, 37.92], [-10.92, -5.45, 36.84], [-2.74, -5.51, 34.8], [-10.92, -5.43, 32.76], [-11.84, -6.84, 31.67], [-2.66, -5.41, 30.65]], "largest_force_eV_per_A": 0.024}, "notes_on_the_results": {"warnings": ["The Fermi level has reached r²SCAN's own conduction band, whose carriers hold it back, so the barriers are less sure. The edges are read just behind the relaxed atoms.", "A negative barrier's size isn't reliable, since the edges were corrected after the charge had settled, and the k-mesh misses the band's extremum. It means that there is little or no barrier, and that the other is about the gap.", "The crystals have begun to react or mix, and the values include that. These atoms have lost at least half of their shortest bonds to their own crystal, and are bonded to the other: 3 O of SrIn₂O₄ (from In to Cr)."]}, "run_times": ["structure search with the learned potential PET-MAD and D3 (280 atoms): 589 s on 16 vCPUs (AMD EPYC).", "r²SCAN+rVV10 potentials and edges of a bulk crystal in our DFT code (28 atoms): 10 s on 16 vCPUs (AMD EPYC).", "HSE06 band edges of a bulk crystal in our DFT code (28 atoms): 8 s on 60 vCPUs (AMD EPYC).", "r²SCAN+rVV10 relaxation of a slab in our DFT code, 5 runs (112 to 280 atoms): 144 to 1,835 s each on 16 vCPUs (AMD EPYC, Intel Xeon).", "r²SCAN+rVV10 single point of a slab in our DFT code, 2 runs (280 atoms): 622 to 823 s each on 60 vCPUs (Intel Xeon).", "r²SCAN+rVV10 single point of a slab in our DFT code, 3 runs (112 to 168 atoms): 96 to 294 s each on 16 vCPUs (AMD EPYC, Intel Xeon)."]}